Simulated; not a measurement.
{"series": "On ZnF₂(110), one Zn atom takes one CO after another", "what_changes": "their number", "about": "These values are gathered from the members' own records, and the series may have further members that aren't given here. A pair of members is compared in the methods that have both. The methods disagree on it if two put it in opposite orders, each by more than any stated margin, and it's otherwise too close to tell if one is within that margin. Signs are counted likewise. A percentage is null where the mean size is within the margin. Agreement between methods doesn't show that they're right.", "quantities": [{"quantity": "the energy to take up the last ligand, in eV", "methods_and_checks": ["A model of a step in thermal atomic layer etching. Materials and reagents are varied systematically, so this pair needn't be a known or workable etch. Each value is the energy of its equation's right side less the left, so a large positive one is a very unfavourable step. What isn't in square brackets is a gas. Each gas is the one written molecule, though some would condense or form dimers, as those of Al and Ga do strongly. Plane-wave PAW DFT, with no zero-point terms. Learned potentials proposed the structures, r²SCAN+rVV10 converged them, and any other method is a single point on those. RPBE has no dispersion term, so can put a state that dispersion binds, as it does a large adsorbed molecule, far too high. This sort of step hasn't been checked against measurements on surfaces. With two or more ligands on the atom, one search alone can miss a far lower form. "], "members": [{"member": "1", "note": "[surface] + CO → [Zn with 1 CO].", "r²SCAN+rVV10": -0.68, "HSE06-D3(BJ)": -0.56, "rev-vdW-DF2": -0.56, "RPBE": -0.16, "ωB97M-V": -0.56}, {"member": "2", "note": "[Zn with 1 CO] + CO → [Zn with 2 CO]. In r²SCAN+rVV10 the last CO's uptake costs energy. Only forms that hold it on this Zn atom were counted, so that state may be a forced one, whose energy includes the cost of opening the site, or a lower form was missed. The bonds that tie the atom to the surface fall from 5 to 4. By a learned potential, the surface with 2 CO on its Zn atom is metastable by about 1.4 eV.", "r²SCAN+rVV10": 0.9, "HSE06-D3(BJ)": 0.94, "rev-vdW-DF2": 0.75, "RPBE": 0.84, "ωB97M-V": 1.01}], "agreement": {"margin": 0.03, "all methods but RPBE": {"on_each_member's_sign": {"agree": 2, "disagree": 0}, "on_each_pair's_order": {"agree": 1, "disagree": 0}}, "all methods": {"on_each_member's_sign": {"agree": 2, "disagree": 0}, "on_each_pair's_order": {"agree": 1, "disagree": 0}}, "HSE06-D3(BJ) against r²SCAN+rVV10": {"on_each_member's_sign": {"agree": 2, "disagree": 0}, "on_each_pair's_order": {"agree": 1, "disagree": 0}, "mean_difference": 0.08, "mean_absolute_difference_as_percent_of_the_mean_size": 10.1, "mean_absolute_difference_in_changes_between_members_as_percent_of_their_mean_size": 5.1}, "rev-vdW-DF2 against r²SCAN+rVV10": {"on_each_member's_sign": {"agree": 2, "disagree": 0}, "on_each_pair's_order": {"agree": 1, "disagree": 0}, "mean_difference": -0.015, "mean_absolute_difference_as_percent_of_the_mean_size": 17.1, "mean_absolute_difference_in_changes_between_members_as_percent_of_their_mean_size": 17.1}, "ωB97M-V against r²SCAN+rVV10": {"on_each_member's_sign": {"agree": 2, "disagree": 0}, "on_each_pair's_order": {"agree": 1, "disagree": 0}, "mean_difference": 0.115, "mean_absolute_difference_as_percent_of_the_mean_size": 14.6, "mean_absolute_difference_in_changes_between_members_as_percent_of_their_mean_size": 0.6}, "RPBE against r²SCAN+rVV10": {"on_each_member's_sign": {"agree": 2, "disagree": 0}, "on_each_pair's_order": {"agree": 1, "disagree": 0}, "mean_difference": 0.23, "mean_absolute_difference_as_percent_of_the_mean_size": 36.7, "mean_absolute_difference_in_changes_between_members_as_percent_of_their_mean_size": 36.7}}}, {"quantity": "the energy for the atom to leave with its ligands, in eV", "methods_and_checks": ["A model of a step in thermal atomic layer etching. Materials and reagents are varied systematically, so this pair needn't be a known or workable etch. Each value is the energy of its equation's right side less the left, so a large positive one is a very unfavourable step. What isn't in square brackets is a gas. Each gas is the one written molecule, though some would condense or form dimers, as those of Al and Ga do strongly. Plane-wave PAW DFT, with no zero-point terms. Learned potentials proposed the structures, r²SCAN+rVV10 converged them, and any other method is a single point on those. RPBE has no dispersion term, so can put a state that dispersion binds, as it does a large adsorbed molecule, far too high. This sort of step hasn't been checked against measurements on surfaces. With two or more ligands on the atom, one search alone can miss a far lower form. "], "members": [{"member": "1", "note": "[Zn with 1 CO] → [vacancy] + ZnF₂(CO). In r²SCAN+rVV10 the vacancy can heal by 0.7 eV.", "r²SCAN+rVV10": 4.43, "HSE06-D3(BJ)": 3.91, "rev-vdW-DF2": 3.47, "RPBE": 1.9, "ωB97M-V": 4.2}, {"member": "2", "note": "[Zn with 2 CO] → [vacancy] + ZnF₂(CO)₂. In r²SCAN+rVV10 the last CO's uptake costs energy. Only forms that hold it on this Zn atom were counted, so that state may be a forced one, whose energy includes the cost of opening the site, or a lower form was missed. The bonds that tie the atom to the surface fall from 5 to 4. By a learned potential, the surface with 2 CO on its Zn atom is metastable by about 1.4 eV. In r²SCAN+rVV10 the vacancy can heal by 0.7 eV.", "r²SCAN+rVV10": 3.22, "HSE06-D3(BJ)": 2.78, "rev-vdW-DF2": 2.52, "RPBE": 1.02, "ωB97M-V": 3.05}], "agreement": {"margin": 0.03, "all methods but RPBE": {"on_each_member's_sign": {"agree": 2, "disagree": 0}, "on_each_pair's_order": {"agree": 1, "disagree": 0}}, "all methods": {"on_each_member's_sign": {"agree": 2, "disagree": 0}, "on_each_pair's_order": {"agree": 1, "disagree": 0}}, "HSE06-D3(BJ) against r²SCAN+rVV10": {"on_each_member's_sign": {"agree": 2, "disagree": 0}, "on_each_pair's_order": {"agree": 1, "disagree": 0}, "mean_difference": -0.48, "mean_absolute_difference_as_percent_of_the_mean_size": 12.5, "mean_absolute_difference_in_changes_between_members_as_percent_of_their_mean_size": 6.6}, "rev-vdW-DF2 against r²SCAN+rVV10": {"on_each_member's_sign": {"agree": 2, "disagree": 0}, "on_each_pair's_order": {"agree": 1, "disagree": 0}, "mean_difference": -0.83, "mean_absolute_difference_as_percent_of_the_mean_size": 21.7, "mean_absolute_difference_in_changes_between_members_as_percent_of_their_mean_size": 21.5}, "ωB97M-V against r²SCAN+rVV10": {"on_each_member's_sign": {"agree": 2, "disagree": 0}, "on_each_pair's_order": {"agree": 1, "disagree": 0}, "mean_difference": -0.2, "mean_absolute_difference_as_percent_of_the_mean_size": 5.2, "mean_absolute_difference_in_changes_between_members_as_percent_of_their_mean_size": 5.0}, "RPBE against r²SCAN+rVV10": {"on_each_member's_sign": {"agree": 2, "disagree": 0}, "on_each_pair's_order": {"agree": 1, "disagree": 0}, "mean_difference": -2.37, "mean_absolute_difference_as_percent_of_the_mean_size": 61.8, "mean_absolute_difference_in_changes_between_members_as_percent_of_their_mean_size": 27.3}}}, {"quantity": "the energy of the whole removal from this site, in eV", "methods_and_checks": ["A model of a step in thermal atomic layer etching. Materials and reagents are varied systematically, so this pair needn't be a known or workable etch. Each value is the energy of its equation's right side less the left, so a large positive one is a very unfavourable step. What isn't in square brackets is a gas. Each gas is the one written molecule, though some would condense or form dimers, as those of Al and Ga do strongly. Plane-wave PAW DFT, with no zero-point terms. Learned potentials proposed the structures, r²SCAN+rVV10 converged them, and any other method is a single point on those. RPBE has no dispersion term, so can put a state that dispersion binds, as it does a large adsorbed molecule, far too high. This sort of step hasn't been checked against measurements on surfaces. With two or more ligands on the atom, one search alone can miss a far lower form. "], "members": [{"member": "1", "note": "[surface] + CO → [vacancy] + ZnF₂(CO). In r²SCAN+rVV10 the vacancy can heal by 0.7 eV.", "r²SCAN+rVV10": 3.75, "HSE06-D3(BJ)": 3.35, "rev-vdW-DF2": 2.91, "RPBE": 1.74, "ωB97M-V": 3.64}, {"member": "2", "note": "[surface] + 2 CO → [vacancy] + ZnF₂(CO)₂. In r²SCAN+rVV10 the vacancy can heal by 0.7 eV.", "r²SCAN+rVV10": 3.44, "HSE06-D3(BJ)": 3.16, "rev-vdW-DF2": 2.71, "RPBE": 1.7, "ωB97M-V": 3.49}], "agreement": {"margin": 0.03, "all methods but RPBE": {"on_each_member's_sign": {"agree": 2, "disagree": 0}, "on_each_pair's_order": {"agree": 1, "disagree": 0}}, "all methods": {"on_each_member's_sign": {"agree": 2, "disagree": 0}, "on_each_pair's_order": {"agree": 1, "disagree": 0}}, "HSE06-D3(BJ) against r²SCAN+rVV10": {"on_each_member's_sign": {"agree": 2, "disagree": 0}, "on_each_pair's_order": {"agree": 1, "disagree": 0}, "mean_difference": -0.34, "mean_absolute_difference_as_percent_of_the_mean_size": 9.5, "mean_absolute_difference_in_changes_between_members_as_percent_of_their_mean_size": 38.7}, "rev-vdW-DF2 against r²SCAN+rVV10": {"on_each_member's_sign": {"agree": 2, "disagree": 0}, "on_each_pair's_order": {"agree": 1, "disagree": 0}, "mean_difference": -0.785, "mean_absolute_difference_as_percent_of_the_mean_size": 21.8, "mean_absolute_difference_in_changes_between_members_as_percent_of_their_mean_size": 35.5}, "ωB97M-V against r²SCAN+rVV10": {"on_each_member's_sign": {"agree": 2, "disagree": 0}, "on_each_pair's_order": {"agree": 1, "disagree": 0}, "mean_difference": -0.03, "mean_absolute_difference_as_percent_of_the_mean_size": 2.2, "mean_absolute_difference_in_changes_between_members_as_percent_of_their_mean_size": 51.6}, "RPBE against r²SCAN+rVV10": {"on_each_member's_sign": {"agree": 2, "disagree": 0}, "on_each_pair's_order": {"agree": 1, "disagree": 0}, "mean_difference": -1.88, "mean_absolute_difference_as_percent_of_the_mean_size": 52.2, "mean_absolute_difference_in_changes_between_members_as_percent_of_their_mean_size": 87.1}}}, {"quantity": "the energy of the whole removal from the bulk crystal, in eV", "methods_and_checks": ["A model of a step in thermal atomic layer etching. Materials and reagents are varied systematically, so this pair needn't be a known or workable etch. Each value is the energy of its equation's right side less the left, so a large positive one is a very unfavourable step. What isn't in square brackets is a gas. Each gas is the one written molecule, though some would condense or form dimers, as those of Al and Ga do strongly. Plane-wave PAW DFT, with no zero-point terms. Learned potentials proposed the structures, r²SCAN+rVV10 converged them, and any other method is a single point on those. RPBE has no dispersion term, so can put a state that dispersion binds, as it does a large adsorbed molecule, far too high. This sort of step hasn't been checked against measurements on surfaces. With two or more ligands on the atom, one search alone can miss a far lower form. "], "members": [{"member": "1", "note": "[Zn's share of the crystal] + CO → ZnF₂(CO).", "r²SCAN+rVV10": 2.57, "HSE06-D3(BJ)": 2.34, "rev-vdW-DF2": 1.98, "RPBE": 1.19, "ωB97M-V": 2.51}, {"member": "2", "note": "[Zn's share of the crystal] + 2 CO → ZnF₂(CO)₂.", "r²SCAN+rVV10": 2.27, "HSE06-D3(BJ)": 2.15, "rev-vdW-DF2": 1.79, "RPBE": 1.15, "ωB97M-V": 2.37}], "agreement": {"margin": 0.03, "all methods but RPBE": {"on_each_member's_sign": {"agree": 2, "disagree": 0}, "on_each_pair's_order": {"agree": 1, "disagree": 0}}, "all methods": {"on_each_member's_sign": {"agree": 2, "disagree": 0}, "on_each_pair's_order": {"agree": 1, "disagree": 0}}, "HSE06-D3(BJ) against r²SCAN+rVV10": {"on_each_member's_sign": {"agree": 2, "disagree": 0}, "on_each_pair's_order": {"agree": 1, "disagree": 0}, "mean_difference": -0.175, "mean_absolute_difference_as_percent_of_the_mean_size": 7.2, "mean_absolute_difference_in_changes_between_members_as_percent_of_their_mean_size": 36.7}, "rev-vdW-DF2 against r²SCAN+rVV10": {"on_each_member's_sign": {"agree": 2, "disagree": 0}, "on_each_pair's_order": {"agree": 1, "disagree": 0}, "mean_difference": -0.535, "mean_absolute_difference_as_percent_of_the_mean_size": 22.1, "mean_absolute_difference_in_changes_between_members_as_percent_of_their_mean_size": 36.7}, "ωB97M-V against r²SCAN+rVV10": {"on_each_member's_sign": {"agree": 2, "disagree": 0}, "on_each_pair's_order": {"agree": 1, "disagree": 0}, "mean_difference": 0.02, "mean_absolute_difference_as_percent_of_the_mean_size": 3.3, "mean_absolute_difference_in_changes_between_members_as_percent_of_their_mean_size": 53.3}, "RPBE against r²SCAN+rVV10": {"on_each_member's_sign": {"agree": 2, "disagree": 0}, "on_each_pair's_order": {"agree": 1, "disagree": 0}, "mean_difference": -1.25, "mean_absolute_difference_as_percent_of_the_mean_size": 51.7, "mean_absolute_difference_in_changes_between_members_as_percent_of_their_mean_size": 86.7}}}]}